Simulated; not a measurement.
{"series": "Wet etching by H₂O₂ with HCl, as an oxidant, with 3 further water molecules: Si–SiH₃, with OH or F on the centre", "what_changes": "the number of F groups on the centre", "about": "These values are gathered from the members' own records, and the series may have further members that aren't given here. A pair of members is compared in the methods that have both. The methods disagree on it if two put it in opposite orders, each by more than any stated margin, and it's otherwise too close to tell if one is within that margin. Signs are counted likewise. A percentage is null where the mean size is within the margin. Agreement between methods doesn't show that they're right.", "quantities": [{"quantity": "the free-energy barrier at 25 °C, in kJ/mol, as the largest rise from the separate reactants, their complex or an intermediate", "methods_and_checks": ["Each cluster is a free molecule, whose name gives the bond that breaks after a dash, or as atoms 1 and 2 of its SMILES, and one step's rate isn't a film's etch rate. The functionals' values are def2-TZVPD single points by PySCF 2.15.1, in SMD water unless another continuum is named, on B3LYP-D4's structures, which a learned potential proposed, and with B3LYP-D4's vibrations. Any CCSD(T) is Psi4 1.11's DLPNO, with MP2's correction to the basis limit and ωB97M-V's solvation. The separate reactants are the cluster alone, and the etchant with its waters, each at 1 mol/L but for water, which is pure. Every method's barrier is along the path whose top is the lowest found by ωB97M-V, though it may start from a minimum beside that path, and every method's highest free energy is on that same path, which needn't be the lowest by the other methods. These calculations missed their check against measurements. ωB97M-V's barriers are 13 kJ/mol (17%) off on average for molecules in water, and order 49 of 53 clearly different pairs rightly, but its differences are about as far off as the measured ones are large. Against films' etch rates it's 27 kJ/mol (30%) off for Si, Ge and their compounds, and 44 (54%) too low for metals' oxides. It orders only 24 of 35 clear pairs of films rightly, and wrongly makes nitride faster than silica in dilute HF, and Ge slower than Si in H₂O₂.", "In our oxidations by peroxides, ωB97M-V is on average 14 kJ/mol (about 12% of the barrier) above CCSD(T) at 100 highest saddles whose O–O is over 1.7 Å, by up to 49, but on average level with it at 292 shorter ones. So a barrier with a long O–O is probably too high, and its choice between two mechanisms with unlike O–O lengths is unreliable.", "The products' complex is the lowest oxidised form that was found, which may lie further steps beyond the last saddle.", "The etchant's parts start together, and the cost of bringing them together from a dilute bath is left out."], "members": [{"member": "Si(OH)₃–SiH₃", "note": "Oxidation in several steps. Its zero leaves out the coming together of Cl⁻, H₃O⁺ and H₂O₂ from a dilute bath, whose free energy is +42 kJ/mol by ωB97M-V at 1 mol/L, from three waters round each.", "ωB97M-V": 90.4, "PBE0-D3(BJ)": 74.7, "r²SCAN-D4": 58.2, "LC-ωPBE-D3(BJ)": 107.0, "ωB97M-V in C-PCM": 82.8}, {"member": "SiF₃–SiH₃", "note": "Oxidation in several steps. Its zero leaves out the coming together of Cl⁻, H₃O⁺ and H₂O₂ from a dilute bath, whose free energy is +42 kJ/mol by ωB97M-V at 1 mol/L, from three waters round each.", "ωB97M-V": 64.1, "PBE0-D3(BJ)": 55.9, "r²SCAN-D4": 36.9, "LC-ωPBE-D3(BJ)": 76.2, "CCSD(T)": 67.1, "ωB97M-V in C-PCM": 73.1}], "agreement": {"margin": 4.0, "all methods": {"on_each_member's_sign": {"agree": 2, "disagree": 0}, "on_each_pair's_order": {"agree": 1, "disagree": 0}}, "PBE0-D3(BJ) against ωB97M-V": {"on_each_member's_sign": {"agree": 2, "disagree": 0}, "on_each_pair's_order": {"agree": 1, "disagree": 0}, "mean_difference": -11.9, "mean_absolute_difference_as_percent_of_the_mean_size": 15.5, "mean_absolute_difference_in_changes_between_members_as_percent_of_their_mean_size": 28.5}, "r²SCAN-D4 against ωB97M-V": {"on_each_member's_sign": {"agree": 2, "disagree": 0}, "on_each_pair's_order": {"agree": 1, "disagree": 0}, "mean_difference": -29.7, "mean_absolute_difference_as_percent_of_the_mean_size": 38.4, "mean_absolute_difference_in_changes_between_members_as_percent_of_their_mean_size": 19.0}, "LC-ωPBE-D3(BJ) against ωB97M-V": {"on_each_member's_sign": {"agree": 2, "disagree": 0}, "on_each_pair's_order": {"agree": 1, "disagree": 0}, "mean_difference": 14.4, "mean_absolute_difference_as_percent_of_the_mean_size": 18.6, "mean_absolute_difference_in_changes_between_members_as_percent_of_their_mean_size": 17.1}, "ωB97M-V in C-PCM against ωB97M-V": {"on_each_member's_sign": {"agree": 2, "disagree": 0}, "on_each_pair's_order": {"agree": 1, "disagree": 0}, "mean_difference": 0.7, "mean_absolute_difference_as_percent_of_the_mean_size": 10.7, "mean_absolute_difference_in_changes_between_members_as_percent_of_their_mean_size": 63.1}}}, {"quantity": "the path's highest free energy above the separate reactants at 25 °C, in kJ/mol", "methods_and_checks": ["Each cluster is a free molecule, whose name gives the bond that breaks after a dash, or as atoms 1 and 2 of its SMILES, and one step's rate isn't a film's etch rate. The functionals' values are def2-TZVPD single points by PySCF 2.15.1, in SMD water unless another continuum is named, on B3LYP-D4's structures, which a learned potential proposed, and with B3LYP-D4's vibrations. Any CCSD(T) is Psi4 1.11's DLPNO, with MP2's correction to the basis limit and ωB97M-V's solvation. The separate reactants are the cluster alone, and the etchant with its waters, each at 1 mol/L but for water, which is pure. Every method's barrier is along the path whose top is the lowest found by ωB97M-V, though it may start from a minimum beside that path, and every method's highest free energy is on that same path, which needn't be the lowest by the other methods. These calculations missed their check against measurements. ωB97M-V's barriers are 13 kJ/mol (17%) off on average for molecules in water, and order 49 of 53 clearly different pairs rightly, but its differences are about as far off as the measured ones are large. Against films' etch rates it's 27 kJ/mol (30%) off for Si, Ge and their compounds, and 44 (54%) too low for metals' oxides. It orders only 24 of 35 clear pairs of films rightly, and wrongly makes nitride faster than silica in dilute HF, and Ge slower than Si in H₂O₂.", "In our oxidations by peroxides, ωB97M-V is on average 14 kJ/mol (about 12% of the barrier) above CCSD(T) at 100 highest saddles whose O–O is over 1.7 Å, by up to 49, but on average level with it at 292 shorter ones. So a barrier with a long O–O is probably too high, and its choice between two mechanisms with unlike O–O lengths is unreliable.", "The products' complex is the lowest oxidised form that was found, which may lie further steps beyond the last saddle.", "The etchant's parts start together, and the cost of bringing them together from a dilute bath is left out."], "members": [{"member": "Si(OH)₃–SiH₃", "ωB97M-V": 90.4, "PBE0-D3(BJ)": 74.7, "r²SCAN-D4": 58.2, "LC-ωPBE-D3(BJ)": 107.0, "ωB97M-V in C-PCM": 82.8}, {"member": "SiF₃–SiH₃", "ωB97M-V": 64.1, "PBE0-D3(BJ)": 55.9, "r²SCAN-D4": 36.9, "LC-ωPBE-D3(BJ)": 76.2, "CCSD(T)": 67.1, "ωB97M-V in C-PCM": 73.1}], "agreement": {"margin": 4.0, "all methods": {"on_each_member's_sign": {"agree": 2, "disagree": 0}, "on_each_pair's_order": {"agree": 1, "disagree": 0}}, "PBE0-D3(BJ) against ωB97M-V": {"on_each_member's_sign": {"agree": 2, "disagree": 0}, "on_each_pair's_order": {"agree": 1, "disagree": 0}, "mean_difference": -11.9, "mean_absolute_difference_as_percent_of_the_mean_size": 15.5, "mean_absolute_difference_in_changes_between_members_as_percent_of_their_mean_size": 28.5}, "r²SCAN-D4 against ωB97M-V": {"on_each_member's_sign": {"agree": 2, "disagree": 0}, "on_each_pair's_order": {"agree": 1, "disagree": 0}, "mean_difference": -29.7, "mean_absolute_difference_as_percent_of_the_mean_size": 38.4, "mean_absolute_difference_in_changes_between_members_as_percent_of_their_mean_size": 19.0}, "LC-ωPBE-D3(BJ) against ωB97M-V": {"on_each_member's_sign": {"agree": 2, "disagree": 0}, "on_each_pair's_order": {"agree": 1, "disagree": 0}, "mean_difference": 14.4, "mean_absolute_difference_as_percent_of_the_mean_size": 18.6, "mean_absolute_difference_in_changes_between_members_as_percent_of_their_mean_size": 17.1}, "ωB97M-V in C-PCM against ωB97M-V": {"on_each_member's_sign": {"agree": 2, "disagree": 0}, "on_each_pair's_order": {"agree": 1, "disagree": 0}, "mean_difference": 0.7, "mean_absolute_difference_as_percent_of_the_mean_size": 10.7, "mean_absolute_difference_in_changes_between_members_as_percent_of_their_mean_size": 63.1}}}]}